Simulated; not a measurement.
{"material": "P6/mmm YCu₅(0001) on I4₁/amd YPO₄(110)", "family": "metals on semiconductors and insulators", "design": {"substrate": "YPO4", "film": "YCu5", "fit": 1}, "method": "One abrupt interface between two stoichiometric slabs in vacuum, at 0 K, with the film strained to the substrate. Each crystal was relaxed beforehand in r²SCAN+rVV10 in VASP. The learned potential PET-MAD ranked its faces and endings, and with D3 chose the arrangement, and but for a ferromagnet set the film's thinning and inner displacements and each slab's far face, which DFT holds as they are. r²SCAN+rVV10 in our DFT code (PAW, 480 eV, dipole correction) relaxed up to 6 Å on each side of the interface, and the same atoms of each slab alone, for up to three pairs of endings. The values are those of the pair with the highest work of separation less what its two cuts cost in the potential. Band edges are those of the unstrained bulk crystals in HSE06, plus any spin–orbit shift from r²SCAN in VASP, lined up by the atoms' potentials in each slab's middle, and followed to the interface along any field there.", "check_against_measurements": {"summary": "The barriers were compared with published measurements on 249 pairs, whatever face was measured and with a pair's two barriers related by its measured gap, and were 0.45 eV off for electrons and 0.53 for holes (root mean square), with the largest misses on wide gaps. Their differences between two substrates under one metal beat predicting none, though for electrons only narrowly without the gaps of over 5 eV, but those between two metals on one substrate didn't: they were 0.44 eV off against 0.38, though 70% of those measured at 0.2 eV or more had the right sign. The works were compared with those of 62 pairs, mostly from liquid drops on ceramics or glass and then raised by 28% (the median by which the solid metals' calculated surface energies exceed their liquids' measured surface tensions), and were 0.76 J/m² too high on average, most of all on nitrides, SiC and diamond, and their differences were worse than predicting none (1.04 against 0.54 J/m²). The dipole is unchecked. Where two metals' barriers were calculated to differ by 0.65 eV or more, the measured difference was typically a third of that, so a ranking of metals is the calculation's, and may not hold in real contacts. The 25 electron barriers that were calculated at 0.6 eV or less, with 1.5 eV or more for holes, were 0.5 eV too low on average. About a fifth of the library was added after this comparison: most of its magnets, ordered alloys and semimetals, every crystal of over 24 atoms, and those with Pr, Nd or a noble gas. Eleven electron barriers with those metals, seven of them Cr's, were then 0.77 eV off, or 0.43 without Cr on BN, which was 2.2 eV too low. Three more were stopped unfinished.", "properties": {"electron barrier": {"bar": "missed, with an error in a change of substrate of 0.63 eV, against a bar of 0.40 and 1.31 for predicting no change", "least_change_taken_as_resolved": "0.65 eV"}, "hole barrier": {"bar": "missed, with an error in a change of substrate of 0.80 eV, against a bar of 0.40 and 1.71 for predicting no change", "least_change_taken_as_resolved": "0.8 eV"}}, "failed": {"a barrier's change between two metals on one substrate": "an error of 0.44 eV, against a bar of 0.40 and 0.38 for predicting no change", "work of separation": "an error in a change of 1.04 J/m², against a bar of 0.45 and 0.54 for predicting no change"}}, "known_limit": "Against measurements of liquid metals on crystals with a gap, this method's works of separation did worse than predicting no change. They are those of ideal, clean faces, and can be many times the measured ones, above all on diamond, SiC and nitrides. Where a line on other endings gives only their values, their warnings weren't printed. Such an ending may have a field, charge in its bands, next to no gap or rearranged atoms, as about half of those in a test of junctions did.", "warnings": ["Nothing tests whether the two crystals would react, or whether this interface could be grown. Other faces, endings or oxygen contents can give very different values."], "substrate": {"formula": "YPO4", "space_group": "I4_1/amd", "lattice_lengths_A": [6.861, 6.861, 6.022], "face": "(110)", "cells_in_the_ending": 1, "outer_planes_before_relaxing": "O₂, YP at 0.9 Å, O₂ at 1.7 Å, O₂ at 2.4 Å", "hse06_gap_eV": 7.87, "spin_orbit_coupling_included": true, "bare_ionisation_energy_eV": 8.97, "bare_electron_affinity_eV": 1.1}, "film": {"formula": "YCu5", "space_group": "P6/mmm", "lattice_lengths_A": [4.995, 4.995, 4.01], "face": "(0001)", "cells_in_the_ending": 1, "outer_planes_before_relaxing": "YCu₂, Cu₃ at 2.0 Å", "bare_work_function_eV": 4.11}, "fit": "4 cells of YCu₅(0001) on 3 of YPO₄(110), with [2-1-10] along [1-10], in 87.6 Å² and 216 atoms; the film is strained by +4.4% and −2.9% in the plane and −0.2% along its normal", "values": {"electron_barrier_eV": 2.76, "hole_barrier_eV": 5.11, "work_of_separation_J_per_m2": 1.22, "shortest_distance_across_A": 2.24, "interface_dipole_eV": 0.25}, "standard_errors": {}, "definitions": {"electron_barrier_eV": "The substrate's conduction edge less the Fermi level.", "hole_barrier_eV": "The Fermi level less the substrate's valence edge.", "work_of_separation_J_per_m2": "The energy to part the interface into two relaxed slabs, with the film still strained.", "shortest_distance_across_A": "The shortest distance between an atom of the substrate and one of the film.", "interface_dipole_eV": "How far joining raises the film's levels against the substrate's, from where a common vacuum level puts them."}, "search": ["the learned potential PET-MAD, with D3's dispersion, relaxed 32 placings of 2 pairs of endings, and has a work of separation of 1.51 J/m² for this one", "YPO₄ ends, before relaxing and in one cell of its face, in O₂, YP at 0.9 Å, O₂ at 1.7 Å, O₂ at 2.4 Å", "YCu₅ ends, before relaxing and in one cell of its face, in YCu₂, Cu₃ at 2.0 Å"], "other_endings": ["in the same DFT with YCu₅ ending in Cu₃, YCu₂ at 2.0 Å, which ranks 0.43 J/m² behind: electron barrier 3.08 eV, hole barrier 4.79 eV, dipole +0.42 eV and work of separation 0.80 J/m²"], "bonding": "shortest distance across 2.24 Å (Y–O, the film's atom first); contacts within 1.17 times their covalent radii and 0.7 Å of both atoms' shortest: Y–O 5.7 per nm² at 2.24–2.81 Å, Cu–Y 6.8 per nm² at 3.02–3.58 Å", "structure": {"cell_A": [[-8.244, 5.117, 0.0], [-0.641, -10.233, 0.0], [0.0, 0.0, 44.8]], "symbols": "O O Y P O O O O Y P O O O O Y P O O O O Y P O O O O Y P O O O O Y P O O O O Y P O O O O Y P O O O O Y P O O O O Y P O O O O Y P O O O O Y P O O O O Y P O O O O Y P O O O O Y P O O O O Y P O O O O Y P O O O O Y P O O O O Y P O O O O Y P O O O O Y P O O O O Y P O O O O Y P O O O O Y P O O Cu Cu Cu Y Cu Cu Cu Cu Cu Y Cu Cu Cu Cu Cu Y Cu Cu Cu Cu Cu Y Cu Cu Cu Cu Cu Y Cu Cu Cu Cu Cu Y Cu Cu Cu Cu Cu Y Cu Cu Cu Cu Cu Y Cu Cu Cu Cu Cu Y Cu Cu Cu Cu Cu Y Cu Cu Cu Cu Cu Y Cu Cu Cu Cu Cu Y Cu Cu", "substrate_atoms": 144, "positions_from_the_learned_potential_A": [[-6.92, 1.25, 7.1], [-4.49, -1.26, 7.08], [-0.32, -5.12, 8.09], [-4.44, -2.56, 7.89], [-8.25, 2.28, 8.78], [-3.17, -2.28, 8.79], [-1.94, -4.77, 9.6], [-1.25, -0.34, 9.61], [-1.59, -2.56, 10.42], [-3.18, -5.12, 10.45], [-3.38, -3.85, 11.3], [-8.04, 3.85, 11.29], [-2.64, -1.26, 12.01], [-0.53, -3.86, 12.01], [-4.44, -2.56, 12.87], [-0.32, -5.12, 12.87], [-4.08, -0.36, 13.72], [-7.34, 0.36, 13.72], [-0.36, -2.19, 14.45], [-2.82, -2.92, 14.45], [-3.18, -5.12, 15.3], [-1.59, -2.56, 15.3], [-1.81, -1.3, 16.15], [-1.37, -3.82, 16.15], [-6.76, 1.3, 16.87], [-4.66, -1.3, 16.87], [-0.32, -5.12, 17.72], [-4.44, -2.56, 17.72], [-8.2, 2.19, 18.57], [-3.22, -2.19, 18.57], [-1.95, -4.75, 19.3], [-1.23, -0.36, 19.3], [-1.59, -2.56, 20.15], [-3.18, -5.12, 20.15], [-3.39, -3.87, 21.03], [-8.03, 3.87, 21.03], [-2.63, -1.28, 21.77], [-0.55, -3.83, 21.78], [-4.45, -2.58, 22.56], [-8.56, 0.01, 22.6], [-4.08, -0.41, 23.46], [-7.33, 0.41, 23.46], [-0.37, -2.09, 24.17], [-2.79, -3.03, 24.15], [-3.11, -5.17, 25.0], [-1.59, -2.55, 24.98], [-2.0, -1.32, 25.81], [-1.2, -3.75, 25.87], [-1.85, -8.98, 7.1], [-7.03, 3.86, 7.08], [-2.86, -0.0, 8.09], [-6.98, 2.56, 7.89], [-3.19, -7.95, 8.78], [-5.71, 2.84, 8.79], [-4.47, 0.35, 9.6], [-4.42, -5.46, 9.61], [-4.76, -7.67, 10.42], [-5.71, 0.0, 10.45], [-5.92, 1.26, 11.3], [-2.97, -6.38, 11.29], [-5.82, -6.38, 12.01], [-3.07, 1.26, 12.01], [-6.98, 2.56, 12.87], [-2.85, 0.0, 12.87], [-7.26, -5.48, 13.72], [-1.63, 0.36, 13.72], [-3.54, -7.31, 14.45], [-5.35, 2.19, 14.45], [-5.71, 0.0, 15.3], [-4.76, -7.67, 15.3], [-4.98, -6.41, 16.15], [-3.9, 1.3, 16.15], [-1.69, -8.94, 16.87], [-7.2, 3.82, 16.87], [-2.85, 0.0, 17.72], [-6.98, 2.56, 17.72], [-3.14, -8.04, 18.57], [-5.75, 2.92, 18.57], [-4.48, 0.36, 19.3], [-4.4, -5.48, 19.3], [-4.12, 2.56, 20.15], [-5.71, 0.0, 20.15], [-5.93, 1.26, 21.02], [-2.96, -6.37, 21.02], [-5.8, -6.38, 21.81], [-3.1, 1.24, 21.75], [-6.96, 2.58, 22.57], [-2.86, -0.01, 22.6], [-7.25, -5.49, 23.53], [-1.65, 0.38, 23.46], [-3.48, -7.34, 24.17], [-5.32, 2.18, 24.24], [-5.72, -0.01, 24.97], [-4.03, 2.46, 25.05], [-4.81, -6.53, 25.97], [-3.78, 1.16, 25.84], [-4.38, -3.87, 7.1], [-1.96, -6.38, 7.08], [-6.03, -5.12, 8.09], [-1.91, -7.68, 7.89], [-5.72, -2.84, 8.78], [-0.64, -7.4, 8.79], [-7.65, -4.77, 9.6], [-6.96, -0.34, 9.61], [-7.3, -2.56, 10.42], [-0.64, -10.23, 10.45], [-0.85, -8.97, 11.3], [-5.5, -1.26, 11.29], [-8.35, -1.26, 12.01], [-6.24, -3.86, 12.01], [-1.91, -7.67, 12.87], [-6.03, -5.12, 12.87], [-1.55, -5.48, 13.72], [-4.8, -4.75, 13.72], [-6.07, -2.19, 14.45], [-8.53, -2.92, 14.45], [-0.64, -10.23, 15.3], [-7.3, -2.56, 15.3], [-7.52, -1.3, 16.15], [-7.08, -3.82, 16.15], [-4.22, -3.82, 16.87], [-2.13, -6.41, 16.87], [-6.03, -5.12, 17.72], [-1.91, -7.67, 17.72], [-5.67, -2.92, 18.57], [-0.68, -7.31, 18.57], [-7.66, -4.75, 19.3], [-6.94, -0.36, 19.3], [-7.3, -2.56, 20.15], [-0.64, -10.23, 20.15], [-0.86, -8.97, 21.01], [-5.49, -1.26, 21.02], [-8.33, -1.24, 21.75], [-6.26, -3.86, 21.81], [-1.91, -7.68, 22.52], [-6.03, -5.12, 22.67], [-1.52, -5.5, 23.47], [-4.81, -4.75, 23.53], [-6.09, -2.18, 24.21], [-8.57, -2.9, 24.14], [-0.7, -10.18, 25.0], [-7.38, -2.47, 25.02], [-7.62, -1.19, 25.83], [-7.23, -3.71, 25.94], [-1.6, -2.49, 37.64], [-5.87, -2.49, 37.71], [-3.82, -3.77, 37.72], [-3.98, -6.33, 35.83], [-5.22, -3.72, 35.76], [-2.41, -3.81, 35.76], [-1.59, -2.49, 33.79], [-5.87, -2.49, 33.78], [-3.81, -3.77, 33.77], [-3.93, -6.28, 31.9], [-5.26, -3.73, 31.79], [-2.35, -3.74, 31.78], [-1.61, -2.48, 29.64], [-5.85, -2.46, 29.79], [-3.81, -3.76, 29.84], [-4.21, -6.42, 28.12], [-4.92, -3.38, 27.71], [-2.66, -4.12, 27.75], [-5.72, 0.07, 37.64], [-1.75, -5.04, 37.71], [-7.94, -1.21, 37.72], [-8.1, -3.77, 35.83], [-1.09, -6.28, 35.76], [-6.54, -1.25, 35.76], [-5.72, 0.07, 33.79], [-1.75, -5.04, 33.78], [-7.94, -1.21, 33.77], [-8.14, -3.81, 31.89], [-1.05, -6.27, 31.78], [-6.57, -1.26, 31.78], [-5.72, 0.08, 29.87], [-1.73, -5.02, 29.81], [-7.92, -1.17, 29.67], [-7.83, -3.66, 28.09], [-1.47, -6.44, 27.79], [-6.15, -1.09, 27.76], [-1.92, -7.6, 37.64], [-5.55, 2.63, 37.71], [-3.5, 1.34, 37.72], [-3.65, -1.21, 35.83], [-4.89, 1.39, 35.76], [-2.73, -8.92, 35.76], [-1.91, -7.6, 33.79], [-5.55, 2.63, 33.78], [-3.49, 1.35, 33.77], [-3.69, -1.21, 31.8], [-4.86, 1.4, 31.78], [-2.14, 1.3, 31.78], [-1.91, -7.6, 29.91], [-5.58, 2.6, 29.8], [-3.5, 1.32, 29.67], [-3.33, -0.97, 27.66], [-5.3, 1.25, 27.76], [-2.33, -8.78, 27.79], [-6.04, -5.04, 37.64], [-1.43, 0.07, 37.71], [-7.62, 3.9, 37.72], [-7.78, 1.35, 35.83], [-0.77, -1.17, 35.76], [-6.86, -6.37, 35.76], [-6.04, -5.05, 33.79], [-1.43, 0.07, 33.78], [-7.62, 3.91, 33.77], [-7.75, 1.36, 31.81], [-0.84, -1.23, 31.79], [-6.81, -6.36, 31.8], [-6.04, -5.04, 29.83], [-1.46, 0.05, 29.81], [-7.62, 3.9, 29.87], [-8.09, 1.18, 27.74], [-0.51, -0.85, 27.78], [-6.49, 3.58, 27.76]], "relaxed_positions_A": [[-6.92, 1.25, 7.1], [-4.49, -1.26, 7.08], [-0.32, -5.12, 8.09], [-4.44, -2.56, 7.89], [-8.25, 2.28, 8.78], [-3.17, -2.28, 8.79], [-1.94, -4.77, 9.6], [-1.25, -0.34, 9.61], [-1.59, -2.56, 10.42], [-3.18, -5.12, 10.45], [-3.38, -3.85, 11.3], [-8.04, 3.85, 11.29], [-2.64, -1.26, 12.01], [-0.53, -3.86, 12.01], [-4.44, -2.56, 12.87], [-0.32, -5.12, 12.87], [-4.08, -0.36, 13.72], [-7.34, 0.36, 13.72], [-0.36, -2.19, 14.45], [-2.82, -2.92, 14.45], [-3.18, -5.12, 15.3], [-1.59, -2.56, 15.3], [-1.81, -1.3, 16.15], [-1.37, -3.82, 16.15], [-6.76, 1.3, 16.87], [-4.66, -1.3, 16.87], [-0.32, -5.12, 17.72], [-4.44, -2.56, 17.72], [-8.2, 2.19, 18.57], [-3.22, -2.19, 18.57], [-1.95, -4.75, 19.3], [-1.23, -0.36, 19.3], [-1.59, -2.56, 20.15], [-3.18, -5.12, 20.15], [-3.4, -3.86, 21.0], [-8.02, 3.86, 21.0], [-2.64, -1.28, 21.73], [-0.54, -3.83, 21.73], [-4.46, -2.58, 22.6], [-8.55, 0.01, 22.57], [-4.1, -0.4, 23.42], [-7.32, 0.41, 23.41], [-0.38, -2.07, 24.1], [-2.79, -3.05, 24.1], [-3.07, -5.17, 25.05], [-1.59, -2.55, 24.93], [-2.01, -1.31, 25.74], [-1.17, -3.76, 25.77], [-1.85, -8.98, 7.1], [-7.03, 3.86, 7.08], [-2.86, -0.0, 8.09], [-6.98, 2.56, 7.89], [-3.19, -7.95, 8.78], [-5.71, 2.84, 8.79], [-4.47, 0.35, 9.6], [-4.42, -5.46, 9.61], [-4.76, -7.67, 10.42], [-5.71, 0.0, 10.45], [-5.92, 1.26, 11.3], [-2.97, -6.38, 11.29], [-5.82, -6.38, 12.01], [-3.07, 1.26, 12.01], [-6.98, 2.56, 12.87], [-2.85, 0.0, 12.87], [-7.26, -5.48, 13.72], [-1.63, 0.36, 13.72], [-3.54, -7.31, 14.45], [-5.35, 2.19, 14.45], [-5.71, 0.0, 15.3], [-4.76, -7.67, 15.3], [-4.98, -6.41, 16.15], [-3.9, 1.3, 16.15], [-1.69, -8.94, 16.87], [-7.2, 3.82, 16.87], [-2.85, 0.0, 17.72], [-6.98, 2.56, 17.72], [-3.14, -8.04, 18.57], [-5.75, 2.92, 18.57], [-4.48, 0.36, 19.3], [-4.4, -5.48, 19.3], [-4.12, 2.56, 20.15], [-5.71, 0.0, 20.15], [-5.93, 1.27, 21.0], [-2.96, -6.38, 20.99], [-5.8, -6.38, 21.78], [-3.1, 1.24, 21.71], [-6.95, 2.58, 22.6], [-2.87, -0.01, 22.57], [-7.25, -5.48, 23.5], [-1.65, 0.38, 23.42], [-3.47, -7.34, 24.13], [-5.32, 2.2, 24.24], [-5.73, -0.0, 25.0], [-4.01, 2.45, 25.03], [-4.75, -6.55, 25.97], [-3.78, 1.12, 25.78], [-4.38, -3.87, 7.1], [-1.96, -6.38, 7.08], [-6.03, -5.12, 8.09], [-1.91, -7.68, 7.89], [-5.72, -2.84, 8.78], [-0.64, -7.4, 8.79], [-7.65, -4.77, 9.6], [-6.96, -0.34, 9.61], [-7.3, -2.56, 10.42], [-0.64, -10.23, 10.45], [-0.85, -8.97, 11.3], [-5.5, -1.26, 11.29], [-8.35, -1.26, 12.01], [-6.24, -3.86, 12.01], [-1.91, -7.67, 12.87], [-6.03, -5.12, 12.87], [-1.55, -5.48, 13.72], [-4.8, -4.75, 13.72], [-6.07, -2.19, 14.45], [-8.53, -2.92, 14.45], [-0.64, -10.23, 15.3], [-7.3, -2.56, 15.3], [-7.52, -1.3, 16.15], [-7.08, -3.82, 16.15], [-4.22, -3.82, 16.87], [-2.13, -6.41, 16.87], [-6.03, -5.12, 17.72], [-1.91, -7.67, 17.72], [-5.67, -2.92, 18.57], [-0.68, -7.31, 18.57], [-7.66, -4.75, 19.3], [-6.94, -0.36, 19.3], [-7.3, -2.56, 20.15], [-0.64, -10.23, 20.15], [-0.86, -8.96, 20.99], [-5.49, -1.27, 21.0], [-8.32, -1.24, 21.71], [-6.25, -3.86, 21.78], [-1.91, -7.68, 22.54], [-6.02, -5.12, 22.65], [-1.52, -5.5, 23.43], [-4.79, -4.76, 23.5], [-6.09, -2.2, 24.21], [-8.57, -2.92, 24.1], [-0.73, -10.18, 25.04], [-7.4, -2.46, 25.0], [-7.65, -1.15, 25.74], [-7.29, -3.69, 25.94], [-1.62, -2.48, 37.75], [-5.89, -2.48, 37.82], [-3.84, -3.77, 37.82], [-3.99, -6.32, 35.93], [-5.23, -3.72, 35.86], [-2.43, -3.8, 35.86], [-1.61, -2.48, 33.89], [-5.89, -2.48, 33.88], [-3.83, -3.76, 33.88], [-3.94, -6.28, 31.93], [-5.3, -3.75, 31.91], [-2.35, -3.71, 31.88], [-1.62, -2.47, 29.72], [-5.89, -2.47, 29.91], [-3.85, -3.8, 29.97], [-4.28, -6.43, 28.16], [-4.92, -3.31, 27.85], [-2.71, -4.12, 27.88], [-5.74, 0.08, 37.75], [-1.77, -5.04, 37.82], [-7.96, -1.21, 37.82], [-8.12, -3.76, 35.93], [-1.11, -6.28, 35.86], [-6.55, -1.24, 35.86], [-5.73, 0.08, 33.89], [-1.77, -5.04, 33.88], [-7.96, -1.2, 33.88], [-8.16, -3.8, 31.92], [-1.06, -6.27, 31.88], [-6.6, -1.26, 31.89], [-5.74, 0.08, 29.99], [-1.74, -5.01, 29.92], [-7.94, -1.16, 29.76], [-7.81, -3.65, 28.13], [-1.51, -6.42, 27.91], [-6.12, -1.08, 27.89], [-1.94, -7.6, 37.75], [-5.57, 2.64, 37.82], [-3.52, 1.35, 37.82], [-3.67, -1.2, 35.93], [-4.91, 1.4, 35.86], [-2.75, -8.92, 35.86], [-1.93, -7.6, 33.89], [-5.57, 2.64, 33.88], [-3.51, 1.36, 33.88], [-3.71, -1.21, 31.84], [-4.87, 1.41, 31.89], [-2.17, 1.31, 31.88], [-1.93, -7.6, 30.0], [-5.58, 2.62, 29.92], [-3.53, 1.31, 29.75], [-3.29, -0.93, 27.63], [-5.36, 1.25, 27.89], [-2.33, -8.77, 27.91], [-6.06, -5.04, 37.75], [-1.45, 0.08, 37.82], [-7.64, 3.91, 37.82], [-7.8, 1.36, 35.93], [-0.79, -1.16, 35.86], [-6.87, -6.36, 35.86], [-6.06, -5.04, 33.89], [-1.45, 0.08, 33.88], [-7.63, 3.91, 33.88], [-7.76, 1.36, 31.85], [-0.88, -1.25, 31.89], [-6.81, -6.32, 31.91], [-6.06, -5.04, 29.92], [-1.49, 0.05, 29.92], [-7.62, 3.94, 29.98], [-8.16, 1.15, 27.71], [-0.51, -0.85, 27.89], [-6.52, 3.5, 27.87]], "largest_force_eV_per_A": 0.054}, "run_times": ["structure search with the learned potential PET-MAD and D3 (216 atoms): 739 s on 16 vCPUs (AMD EPYC).", "r²SCAN+rVV10 potentials and edges of a bulk crystal in our DFT code (12 atoms): 15 s on 16 vCPUs (Intel Xeon).", "HSE06 band edges of a bulk crystal in our DFT code (12 atoms): 9 s on 16 vCPUs (AMD EPYC).", "r²SCAN+rVV10 relaxation of a slab in our DFT code, 5 runs (72 to 216 atoms): 70 to 880 s each on 16 vCPUs (AMD EPYC, Intel Xeon).", "r²SCAN+rVV10 single point of a slab in our DFT code, 2 runs (216 atoms): 331 to 372 s each on 60 vCPUs (AMD EPYC).", "r²SCAN+rVV10 single point of a slab in our DFT code, 3 runs (72 to 144 atoms): 58 to 121 s each on 16 vCPUs (AMD EPYC)."]}